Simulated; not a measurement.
{"formula": "Ag2CdO4", "space_group": "I4_1/a", "property": "Raman spectrum", "method": {"name": "harmonic modes at Γ, from force constants, Born charges and Raman tensors by perturbation theory in r²SCAN, with Placzek's formula for a powder's areas at 532 nm and 300 K, off resonance", "program": "The DFT code, with our own scripts for the modes, their symmetries and their areas", "known_error": "In our tests on 40 insulators, half of 110 measured Raman lines were met within 1.4%, and nine in ten within 7%; the line of largest area was the one that is measured strongest in 8 of 10 crystals (whose spectra we took from memory), and no efficiency was set against a measured one."}, "notes": ["Strongest means of largest area. Widths aren't calculated, and a narrow line may stand taller.", "Only a few kinds of bond are examined in naming a mode's motion, so it may also stretch others.", "The remaining notes are on the crystal's structure and ground state.", "The gap of an oxide of Zn, Cd, In or tetravalent Sn in r²SCAN is often half the real one."], "caution": "Some of these results are doubtful; see the notes after them.", "structure": {"origin_choice": 2, "cell": {"a": 5.874, "c": 10.033}, "sites": [["Ag", "8c", 0, 0, 0], ["Cd", "4b", 0, 0.25, 0.625], ["O", "16f", 0.1541, 0.0503, 0.8245]], "relaxed_in": "r²SCAN", "starting_structure": "a guess, made by putting other elements into another crystal's structure, and relaxing or resizing it with learned potentials"}, "values": {"lines_allowed_by_symmetry": 11, "strongest_line_cm-1": 467, "strongest_line_percent_of_area": 70, "strongest_line_efficiency_1e-9_per_cm_per_sr": 14000, "total_efficiency_1e-9_per_cm_per_sr": 19000, "lines": [{"frequency_cm-1": 104, "symmetry": "Bg", "area_percent_of_strongest": "<1", "kinetic_energy_and_motion": "Cd 100%"}, {"frequency_cm-1": 125, "symmetry": "Eg", "area_percent_of_strongest": 2, "kinetic_energy_and_motion": "Cd 98%"}, {"frequency_cm-1": 204, "symmetry": "Ag", "area_percent_of_strongest": 3, "kinetic_energy_and_motion": "O 100%"}, {"frequency_cm-1": 259, "symmetry": "Bg", "area_percent_of_strongest": 14, "kinetic_energy_and_motion": "O 100%"}, {"frequency_cm-1": 261, "symmetry": "Eg", "area_percent_of_strongest": 2, "kinetic_energy_and_motion": "O 98%"}, {"frequency_cm-1": 440, "symmetry": "Eg", "area_percent_of_strongest": 5, "kinetic_energy_and_motion": "O 100%; stretches Ag–O"}, {"frequency_cm-1": 454, "symmetry": "Bg", "area_percent_of_strongest": 3, "kinetic_energy_and_motion": "O 100%; stretches Ag–O"}, {"frequency_cm-1": 467, "symmetry": "Ag", "area_percent_of_strongest": 100, "kinetic_energy_and_motion": "O 100%; stretches Ag–O"}, {"frequency_cm-1": 535, "symmetry": "Ag", "area_percent_of_strongest": 1, "kinetic_energy_and_motion": "O 100%; stretches Ag–O"}, {"frequency_cm-1": 549, "symmetry": "Eg", "area_percent_of_strongest": 1, "kinetic_energy_and_motion": "O 100%; stretches Ag–O"}, {"frequency_cm-1": 583, "symmetry": "Bg", "area_percent_of_strongest": 9, "kinetic_energy_and_motion": "O 100%; stretches Ag–O"}], "optical_modes_by_where_symmetry_allows_them": {"Raman": "3Ag + 4Bg + 4Eg", "infrared": "6Au + 6Eu", "neither Raman nor infrared": "6Bu"}, "mean_electronic_permittivity": 8.78}, "ground_state": {"method": "r²SCAN", "program": "dft", "energy_above_hull_meV_per_atom": 0, "magnetic_order": "none"}, "notes_on_the_results": {"notes": ["In the vibration at 467 cm⁻¹, with the largest move of an atom taken as 0.1 Å, the first-order changes of length include +0.05 to +0.07 Å for Ag–O (2.00 Å long) and −0.06 to −0.05 Å for Cd–O (2.40 to 2.49 Å long).", "With a least direct gap of only 1.13 eV in r²SCAN, the Raman strengths are rough, and in our test a gap of 1.2 eV gave ZnO the wrong strongest line. They grow fast as a gap narrows, so any error in the gap shows in them, and a laser of 2.33 eV that is near the real gap, or above it, gives other strengths, by resonance.", "A separate calculation of its harmonic spectrum, by frozen waves, found no imaginary mode at its own wavevectors."]}, "run_times": {"this_property": ["r²SCAN DFPT Γ-point phonons, permittivity and Born charges with their ground state (14 atoms, 128 k-points, further k-points of its own for the field's response): 59 s on 16 vCPUs (AMD EPYC).", "r²SCAN DFPT Raman tensors and χ⁽²⁾ with their ground state (14 atoms, 4×4×4 k-mesh, further k-points of its own for the field's response): 74 s on 16 vCPUs (AMD EPYC).", "Together these used 35 vCPU-minutes."]}}